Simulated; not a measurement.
{"formula": "V6Zn", "space_group": "R-3", "property": "magnetic ground state among collinear orders", "method": {"name": "r²SCAN", "program": "dft", "known_error": "On metals of V to Ni other than oxides and halides in our tests, it told rightly whether a magnet has a net moment or is an antiferromagnet in 82 of 96, made strong magnets' net moments 14% too large on average, and gave moments to 13 of 22 that have no magnetic order. Its competing phases and elements may have used any of our builds. Put on one zero, their energies agreed within 0.13 meV per atom in nine of ten, but about one magnetic run in fifty ended in another state."}, "notes": ["The moments are spins alone, and a site's is that within a sphere whose radius is about 0.4 of its atom's shortest bond.", "Plain r²SCAN's moments in the antiferromagnetic metals that we tested were about right where the measured ones are large, but 1 to 2 μB too high where those are about 2 μB or less. Plain r²SCAN also gives moments, small or large, to many metals that have no magnetic order."], "caution": "Some of these results are doubtful; see the notes after them.", "values": {"magnetic_order": "antiferromagnetic", "kind_of_order_is_decided_in_this_method": true, "net_moment_μB_per_formula_unit": 0.0, "site_moments_μB": {"V": [0.65, -0.65]}, "list_of_orders": [{"order": "the ground state's order (spins opposed in all of the V–V pairs at 2.50 Å)", "energy_meV_per_magnetic_atom": -2.7}, {"order": "parallel spins (0.2 μB on V)", "energy_meV_per_magnetic_atom": 0}, {"order": "no moments", "energy_meV_per_magnetic_atom": 1.3}]}, "structure": {"cell": {"a": 11.458, "c": 2.492}, "sites": [["V", "18f", 0.0493, 0.2431, 0.6479], ["Zn", "3a", 0, 0, 0]], "relaxed_in": "r²SCAN", "starting_structure": "a guess, made by putting other elements into another crystal's structure, and relaxing or resizing it with learned potentials"}, "ground_state": {"method": "r²SCAN", "program": "dft", "energy_above_hull_meV_per_atom": 6}, "notes_on_the_results": {"notes": ["By their coarse meshes of k-points, the list's energies can be several meV off.", "Spins are opposed in all of the V–V pairs at 2.49 Å and in all at 2.57 Å. DFT often gives a metal weak moments that the real one lacks, so this one's may not be real.", "This is the lowest state found from 11 collinear starts. The list's distances and energies, per V, are from rougher runs with fewer k-points, on the structure relaxed from parallel spins. With the two compared states relaxed and with the full k-points, this state lies 4.3 meV per V below parallel spins."]}}